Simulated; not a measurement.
{"material": "Pbca PdS₂(001) on Imma SiB₃(110)", "family": "junctions of semiconductors and insulators", "design": {"substrate": "SiB3", "film": "PdS2", "fit": 1}, "method": "One abrupt interface between two stoichiometric slabs in vacuum, at 0 K, with the film strained to the substrate. Indices are on the axes of each space group's standard setting. Each crystal was relaxed beforehand in r²SCAN+rVV10 in VASP. The learned potential PET-MAD ranked its faces and endings, and with D3 chose the arrangement, and but for magnetic metals and some other magnets set the film's thinning and inner displacements and each slab's far face, which DFT holds as they are. r²SCAN+rVV10 in our DFT code (PAW, 480 eV, dipole correction) relaxed up to 6 Å on each side of the interface, and the same atoms of each slab alone, for up to three pairs of endings. The values are those of the pair with the highest work of separation less the cost of its two cuts, which is the potential's less what the bare slabs gain in DFT. Band edges are those of the unstrained bulk crystals in HSE06, plus any spin–orbit shift from r²SCAN in VASP, lined up by the atoms' potentials in each slab's middle, and followed to the interface along any field there.", "check_against_measurements": {"summary": "The valence offsets were compared with published measurements on 103 pairs, whatever face was measured, and the conduction offsets on 40, many of them derived from measured gaps. They were 0.91 and 0.93 eV off (root mean square). Half of the valence offsets were within 0.38 eV, but 19 missed by over 1 eV, and the worst by 3.9 eV. Sorted afterwards, those with a face that is said to be made neutral by a partly filled plane, or with a warning of a field, did no better than predicting no change, and those with a gap of over 6 eV were about 1.2 eV off. The work and the dipole are unchecked. About a fifth of the library was added after this comparison: most of its magnets, ordered alloys and semimetals, every crystal of over 24 atoms, and those with Pr, Nd or a noble gas.", "properties": {"valence offset": {"bar": "missed, with a mean error in a change of 0.92 eV, against a bar of 0.35 and 1.76 for predicting no change", "least_change_taken_as_resolved": "0.95 eV"}, "conduction offset": {"bar": "missed, with a mean error in a change of 0.70 eV, against a bar of 0.35 and 1.42 for predicting no change", "least_change_taken_as_resolved": "0.95 eV"}}}, "known_limit": "Our DFT code often warns that a k-mesh, which is shifted off Γ, lacks the crystal's symmetry. For 107 bulk crystals with that warning, the HSE06 gaps were within 0.1 eV of VASP's. Its effect on the slabs is untested.", "warnings": ["Only those faces of SiB₃ that have small cells were tried, so it may have one of lower energy.", "Nothing tests how far the two crystals would react in time, or whether this interface could be grown. Other faces, endings or oxygen contents can give very different values."], "caution": "Some of these results are doubtful; see the notes after them.", "substrate": {"formula": "SiB3", "space_group": "Imma", "lattice_lengths_A": [8.352, 12.542, 6.2], "face": "(110)", "cells_in_the_ending": 1, "outer_planes_before_relaxing": "B, SiB₂ at 0.4 Å, B₂ at 1.1 Å, Si₂B₂ at 1.6 Å", "on_the_relaxed_bare_face": "each element's outermost atom lies at a depth of 0.0 Å for B and 0.7 Å for Si", "hse06_gap_eV": 2.19, "r2scan_rvv10_gap_without_spin_orbit_coupling_eV": 1.53, "spin_orbit_coupling_included": false, "bare_ionisation_energy_eV": 5.45, "bare_electron_affinity_eV": 3.26}, "film": {"formula": "PdS2", "space_group": "Pbca", "lattice_lengths_A": [5.48, 5.559, 7.543], "face": "(001)", "cells_in_the_ending": 1, "outer_planes_before_relaxing": "S₂, Pd₂ at 0.6 Å, S₂ at 1.2 Å", "on_the_relaxed_bare_face": "each element's outermost atom lies at a depth of 0.0 Å for S and 0.7 Å for Pd", "note": "The lattice lengths are the unstrained crystal's, and the bare levels the strained film's.", "hse06_gap_eV": 0.91, "r2scan_rvv10_gap_without_spin_orbit_coupling_eV": 0.12, "spin_orbit_coupling_included": true, "bare_ionisation_energy_eV": 5.37, "bare_electron_affinity_eV": 4.46}, "fit": "3 cells of PdS₂(001) on 2 of SiB₃(110), with [110] along [1-11], in 93.4 Å² and 332 atoms; the film is strained by +5.0% and −2.6% in the plane and −2.9% along its normal", "values": {"valence_offset_eV": 0.52, "conduction_offset_eV": -0.77, "work_of_separation_J_per_m2": 1.58, "shortest_distance_across_A": 1.88, "interface_dipole_eV": 0.43, "alignment": "straddling (type I), with the lower conduction edge in PdS₂ and the higher valence edge in PdS₂"}, "standard_errors": {}, "definitions": {"valence_offset_eV": "The film's valence edge less the substrate's.", "conduction_offset_eV": "The film's conduction edge less the substrate's.", "work_of_separation_J_per_m2": "The energy to part the interface into two relaxed slabs, with the film still strained.", "shortest_distance_across_A": "The shortest distance between an atom of the substrate and one of the film.", "interface_dipole_eV": "How far joining raises the film's levels against the substrate's, from where a common vacuum level puts them."}, "search": ["the learned potential PET-MAD, with D3's dispersion, relaxed 32 placings, and has a work of separation of 1.84 J/m² for this one", "SiB₃ ends, before relaxing and in one cell of its face, in B, SiB₂ at 0.4 Å, B₂ at 1.1 Å, Si₂B₂ at 1.6 Å", "PdS₂ ends, before relaxing and in one cell of its face, in S₂, Pd₂ at 0.6 Å, S₂ at 1.2 Å"], "other_endings": [], "bonding": "shortest distance across 1.88 Å (S–B, the film's atom first); contacts within 1.17 times their covalent radii and 0.7 Å of both atoms' shortest: S–B 3.2 per nm² at 1.88–1.90 Å, Pd–B 3.2 per nm² at 2.14–2.27 Å, Pd–Si 4.3 per nm² at 2.29–2.79 Å, S–Si 3.2 per nm² at 2.30–2.48 Å", "structure": {"cell_A": [[3.1, 7.534, 0.0], [-9.299, 7.534, 0.0], [0.0, 0.0, 60.48]], "symbols": "B B B Si B B Si B B Si B B Si B B B B B B Si B B Si B B Si B B Si B B B B B B Si B B Si B B Si B B Si B B B B B B Si B B Si B B Si B B Si B B B B B B Si B B Si B B Si B B Si B B B B B B Si B B Si B B Si B B Si B B B B B B Si B B Si B B Si B B Si B B B B B B Si B B Si B B Si B B Si B B B B B B Si B B Si B B Si B B Si B B B B B B Si B B Si B B Si B B Si B B B B B B Si B B Si B B Si B B Si B B B B B B Si B B Si B B Si B B Si B B B B B B Si B B Si B B Si B B Si B B B B B B Si B B Si B B Si B B Si B B B S S Pd Pd S S S S Pd Pd S S S S Pd Pd S S S S Pd Pd S S S S Pd Pd S S S S Pd Pd S S S S Pd Pd S S S S Pd Pd S S S S Pd Pd S S S S Pd Pd S S S S Pd Pd S S S S Pd Pd S S S S Pd Pd S S S S Pd Pd S S S S Pd Pd S S S S Pd Pd S S S S Pd Pd S S S S Pd Pd S S", "substrate_atoms": 224, "positions_from_the_learned_potential_A": [[-6.2, 9.46, 7.93], [-5.36, 8.09, 8.16], [-6.98, 8.06, 8.16], [0.01, 3.08, 8.49], [-4.73, 9.58, 8.76], [-7.66, 9.53, 8.79], [-6.58, 12.47, 9.37], [-6.18, 10.51, 9.3], [0.04, 7.03, 9.28], [0.41, 5.08, 9.46], [-4.71, 8.0, 9.74], [-7.59, 7.96, 9.77], [-6.15, 14.57, 10.22], [-5.2, 9.56, 10.49], [-7.15, 9.53, 10.52], [-6.15, 8.05, 10.8], [0.04, 4.18, 11.27], [-0.95, 2.71, 11.58], [0.98, 2.67, 11.61], [-6.19, 12.68, 11.79], [-1.38, 4.28, 12.29], [1.42, 4.22, 12.35], [0.41, 7.19, 12.64], [0.02, 5.19, 12.8], [-0.01, 1.8, 12.82], [2.72, 7.33, 12.92], [-4.52, 10.31, 13.29], [-7.91, 10.25, 13.32], [-6.22, 9.41, 13.88], [-0.96, 4.32, 14.01], [0.96, 4.29, 14.03], [-0.02, 2.83, 14.36], [-6.22, 14.01, 14.73], [-5.24, 12.55, 15.05], [-7.16, 12.52, 15.07], [-0.02, 7.42, 15.21], [-1.71, 6.59, 15.76], [1.68, 6.53, 15.8], [-0.39, 1.96, 16.15], [3.08, 7.5, 16.27], [-6.18, 11.65, 16.29], [-5.81, 9.66, 16.41], [-1.68, 5.09, 16.76], [1.71, 5.03, 16.8], [0.02, 4.2, 17.36], [-2.14, 6.64, 17.49], [2.14, 6.6, 17.51], [-6.18, 12.68, 17.84], [-6.18, 8.79, 18.2], [-0.96, 7.33, 18.53], [0.96, 7.3, 18.55], [0.02, 2.2, 18.68], [-7.59, 8.9, 19.24], [-4.78, 8.85, 19.27], [-5.81, 11.81, 19.63], [-6.18, 9.81, 19.74], [-0.02, 6.43, 19.77], [-0.39, 4.44, 19.88], [-1.42, 7.4, 20.24], [1.39, 7.35, 20.27], [-6.22, 14.04, 20.83], [-7.16, 8.95, 20.96], [-5.24, 8.92, 20.99], [-0.02, 7.46, 21.31], [-0.02, 3.57, 21.68], [-8.34, 9.64, 22.0], [-4.06, 9.61, 22.03], [-6.22, 12.05, 22.16], [1.39, 3.68, 22.71], [-1.42, 3.63, 22.75], [-0.39, 6.59, 23.11], [-0.02, 4.6, 23.22], [0.02, 1.21, 23.25], [-2.71, 6.76, 23.36], [-7.88, 9.72, 23.71], [-4.49, 9.66, 23.75], [-6.18, 8.82, 24.31], [0.96, 3.73, 24.44], [-0.96, 3.7, 24.46], [0.02, 2.24, 24.79], [-6.18, 13.42, 25.15], [-7.16, 11.96, 25.48], [-5.24, 11.93, 25.5], [0.02, 6.83, 25.63], [1.71, 6.0, 26.19], [-1.68, 5.93, 26.23], [0.37, 1.39, 26.57], [-6.19, 14.46, 26.69], [-6.22, 11.07, 26.7], [-6.61, 9.07, 26.85], [1.66, 4.49, 27.17], [-1.7, 4.43, 27.23], [-0.02, 3.48, 27.74], [2.13, 6.05, 27.92], [-2.14, 6.01, 27.94], [-6.22, 12.05, 28.19], [-6.25, 8.22, 28.67], [0.96, 6.76, 29.0], [-0.99, 6.72, 28.99], [-0.06, 1.73, 29.51], [-4.82, 8.32, 29.73], [-7.68, 8.25, 29.74], [-6.49, 11.22, 29.97], [-6.24, 9.22, 30.2], [-0.01, 5.83, 30.16], [0.52, 3.94, 30.12], [1.42, 6.74, 30.73], [-1.45, 6.72, 30.69], [-6.18, 13.2, 31.14], [-5.37, 8.28, 31.4], [-7.1, 8.22, 31.39], [-0.04, 6.69, 31.67], [0.0, 9.46, 7.93], [0.84, 8.09, 8.16], [-0.78, 8.06, 8.16], [-3.09, 10.61, 8.49], [-1.63, 2.04, 8.76], [-1.46, 9.53, 8.79], [-3.48, 4.94, 9.37], [-3.08, 2.97, 9.3], [-6.16, 7.03, 9.28], [-5.79, 5.08, 9.46], [1.49, 8.0, 9.74], [-1.39, 7.96, 9.77], [-3.05, 7.03, 10.22], [-2.1, 2.02, 10.49], [-0.95, 9.53, 10.52], [0.05, 8.05, 10.8], [-3.06, 11.72, 11.27], [-4.05, 10.24, 11.58], [-2.12, 10.2, 11.61], [-3.09, 5.14, 11.79], [-4.48, 11.81, 12.29], [-4.78, 4.22, 12.35], [-5.79, 7.19, 12.64], [-6.18, 5.19, 12.8], [-3.11, 9.33, 12.82], [-3.48, 7.33, 12.92], [-1.42, 2.77, 13.29], [-1.71, 10.25, 13.32], [-0.02, 9.41, 13.88], [-4.06, 11.86, 14.01], [-5.24, 4.29, 14.03], [-3.12, 10.37, 14.36], [-3.12, 6.47, 14.73], [-2.14, 5.02, 15.05], [-4.06, 4.98, 15.07], [-6.22, 7.42, 15.21], [-7.91, 6.59, 15.76], [-4.52, 6.53, 15.8], [-3.49, 9.49, 16.15], [-3.12, 7.5, 16.27], [-3.08, 4.12, 16.29], [0.39, 9.66, 16.41], [-4.78, 12.62, 16.76], [-4.49, 5.03, 16.8], [-3.08, 11.73, 17.36], [-5.24, 14.17, 17.49], [-4.06, 6.6, 17.51], [-3.08, 5.15, 17.84], [0.02, 8.79, 18.2], [-7.16, 7.33, 18.53], [-5.24, 7.3, 18.55], [-3.08, 9.74, 18.68], [-1.39, 8.9, 19.24], [1.42, 8.85, 19.27], [-2.71, 4.27, 19.63], [0.02, 9.81, 19.74], [-6.22, 6.43, 19.77], [-3.49, 11.98, 19.88], [-7.62, 7.4, 20.24], [-4.81, 7.35, 20.27], [-3.12, 6.51, 20.83], [-0.96, 8.95, 20.96], [0.96, 8.92, 20.99], [-6.22, 7.46, 21.31], [-3.12, 11.1, 21.68], [-2.14, 9.64, 22.0], [-0.96, 2.08, 22.03], [-3.12, 4.52, 22.16], [-1.71, 11.22, 22.71], [-4.52, 11.16, 22.75], [-6.59, 6.59, 23.11], [-3.12, 12.13, 23.22], [-3.08, 8.75, 23.25], [-5.81, 14.29, 23.36], [-1.68, 9.72, 23.71], [-1.39, 2.13, 23.75], [0.02, 8.82, 24.31], [-2.14, 11.27, 24.44], [-4.06, 11.23, 24.46], [-3.08, 9.78, 24.79], [-3.08, 5.88, 25.15], [-4.06, 4.43, 25.48], [-2.14, 4.39, 25.5], [-6.18, 6.83, 25.63], [-4.49, 6.0, 26.19], [-4.79, 13.48, 26.22], [-2.7, 8.89, 26.58], [-3.08, 6.91, 26.7], [-3.12, 3.53, 26.73], [-0.39, 9.07, 26.88], [-4.52, 4.5, 27.2], [-4.81, 11.97, 27.2], [-3.12, 11.07, 27.66], [-4.06, 6.05, 27.93], [-5.24, 13.54, 27.92], [-3.1, 4.54, 28.28], [-0.04, 8.22, 28.72], [-5.24, 6.75, 28.97], [-7.18, 6.71, 28.98], [-3.15, 9.25, 29.29], [1.36, 8.29, 29.8], [-1.48, 8.25, 29.79], [-3.44, 3.64, 30.07], [-0.08, 9.19, 30.28], [-6.2, 5.82, 30.18], [-2.65, 11.38, 30.28], [-4.78, 6.8, 30.7], [-7.65, 6.71, 30.68], [-3.12, 5.94, 31.34], [0.79, 8.21, 31.46], [-0.94, 8.18, 31.46], [-6.22, 6.77, 31.65], [-6.03, 6.54, 52.55], [-4.03, 9.28, 52.53], [-2.26, 10.77, 51.9], [-5.88, 12.04, 51.9], [-3.66, 12.51, 51.34], [-5.66, 9.77, 51.35], [-2.66, 9.99, 48.88], [-4.66, 7.25, 48.87], [-6.43, 5.75, 48.29], [-4.88, 9.52, 48.28], [-7.1, 9.04, 47.67], [-5.1, 11.78, 47.69], [-6.07, 6.53, 45.23], [-4.07, 9.26, 45.21], [-2.3, 10.77, 44.62], [-5.91, 12.03, 44.62], [-3.69, 12.5, 44.01], [-5.7, 9.77, 44.03], [-2.66, 9.99, 41.56], [-4.66, 7.25, 41.55], [-6.43, 5.75, 40.96], [-4.88, 9.52, 40.96], [-7.1, 9.04, 40.35], [-5.1, 11.78, 40.37], [-6.07, 6.53, 37.9], [-4.07, 9.26, 37.88], [-2.29, 10.78, 37.3], [-5.92, 12.02, 37.31], [-3.68, 12.5, 36.67], [-5.7, 9.76, 36.72], [-3.03, 10.0, 33.87], [-4.91, 7.38, 34.25], [-6.56, 5.82, 33.52], [-5.19, 9.49, 33.18], [-7.61, 9.18, 32.92], [-5.43, 12.01, 32.98], [-0.86, 9.05, 52.55], [-1.96, 4.25, 52.53], [-0.2, 5.75, 51.9], [-3.82, 7.02, 51.9], [-1.59, 7.48, 51.34], [-3.6, 4.75, 51.35], [-0.59, 4.97, 48.88], [-2.59, 2.23, 48.87], [-1.26, 8.26, 48.29], [-2.81, 4.49, 48.28], [-1.94, 11.55, 47.67], [-3.03, 6.75, 47.69], [-0.9, 9.04, 45.23], [-2.0, 4.24, 45.21], [-0.23, 5.74, 44.62], [-3.85, 7.01, 44.62], [-1.62, 7.48, 44.01], [-3.63, 4.74, 44.03], [-0.59, 4.97, 41.56], [-2.59, 2.23, 41.55], [-1.26, 8.26, 40.96], [-2.81, 4.49, 40.96], [-1.94, 11.55, 40.35], [-3.03, 6.75, 40.37], [-0.9, 9.04, 37.9], [-2.0, 4.24, 37.88], [-0.24, 5.75, 37.31], [-3.85, 6.99, 37.3], [-1.64, 7.48, 36.66], [-3.63, 4.73, 36.69], [-0.75, 4.4, 33.8], [0.16, 9.69, 34.15], [-1.57, 8.2, 33.63], [-2.96, 3.88, 32.44], [-2.27, 11.49, 32.66], [-3.17, 6.53, 33.59], [1.21, 4.03, 52.55], [-6.1, 14.3, 52.53], [-7.43, 8.26, 51.9], [-1.75, 2.0, 51.9], [0.47, 2.46, 51.34], [1.57, 7.26, 51.35], [-7.83, 7.48, 48.88], [-6.73, 12.27, 48.87], [0.8, 3.24, 48.29], [2.35, 7.0, 48.28], [0.13, 6.53, 47.67], [-0.97, 1.73, 47.69], [1.16, 4.02, 45.23], [-6.14, 14.29, 45.21], [-7.47, 8.26, 44.62], [-1.78, 1.98, 44.62], [0.44, 2.45, 44.01], [1.54, 7.25, 44.03], [-7.82, 7.48, 41.56], [-6.73, 12.28, 41.55], [0.8, 3.24, 40.96], [2.35, 7.0, 40.96], [0.13, 6.53, 40.35], [-0.97, 1.73, 40.37], [1.16, 4.02, 37.9], [-6.14, 14.29, 37.88], [-7.47, 8.26, 37.31], [-1.77, 1.98, 37.33], [0.43, 2.46, 36.69], [1.52, 7.26, 36.74], [-7.99, 7.59, 34.32], [-6.61, 12.17, 34.62], [-0.21, 2.9, 32.01], [2.19, 6.84, 34.04], [-0.03, 6.27, 33.49], [-1.46, 1.26, 33.02]], "relaxed_positions_A": [[-6.2, 9.46, 7.93], [-5.36, 8.09, 8.16], [-6.98, 8.06, 8.16], [0.01, 3.08, 8.49], [-4.73, 9.58, 8.76], [-7.66, 9.53, 8.79], [-6.58, 12.47, 9.37], [-6.18, 10.51, 9.3], [0.04, 7.03, 9.28], [0.41, 5.08, 9.46], [-4.71, 8.0, 9.74], [-7.59, 7.96, 9.77], [-6.15, 14.57, 10.22], [-5.2, 9.56, 10.49], [-7.15, 9.53, 10.52], [-6.15, 8.05, 10.8], [0.04, 4.18, 11.27], [-0.95, 2.71, 11.58], [0.98, 2.67, 11.61], [-6.19, 12.68, 11.79], [-1.38, 4.28, 12.29], [1.42, 4.22, 12.35], [0.41, 7.19, 12.64], [0.02, 5.19, 12.8], [-0.01, 1.8, 12.82], [2.72, 7.33, 12.92], [-4.52, 10.31, 13.29], [-7.91, 10.25, 13.32], [-6.22, 9.41, 13.88], [-0.96, 4.32, 14.01], [0.96, 4.29, 14.03], [-0.02, 2.83, 14.36], [-6.22, 14.01, 14.73], [-5.24, 12.55, 15.05], [-7.16, 12.52, 15.07], [-0.02, 7.42, 15.21], [-1.71, 6.59, 15.76], [1.68, 6.53, 15.8], [-0.39, 1.96, 16.15], [3.08, 7.5, 16.27], [-6.18, 11.65, 16.29], [-5.81, 9.66, 16.41], [-1.68, 5.09, 16.76], [1.71, 5.03, 16.8], [0.02, 4.2, 17.36], [-2.14, 6.64, 17.49], [2.14, 6.6, 17.51], [-6.18, 12.68, 17.84], [-6.18, 8.79, 18.2], [-0.96, 7.33, 18.53], [0.96, 7.3, 18.55], [0.02, 2.2, 18.68], [-7.59, 8.9, 19.24], [-4.78, 8.85, 19.27], [-5.81, 11.81, 19.63], [-6.18, 9.81, 19.74], [-0.02, 6.43, 19.77], [-0.39, 4.44, 19.88], [-1.42, 7.4, 20.24], [1.39, 7.35, 20.27], [-6.22, 14.04, 20.83], [-7.16, 8.95, 20.96], [-5.24, 8.92, 20.99], [-0.02, 7.46, 21.31], [-0.02, 3.57, 21.68], [-8.34, 9.64, 22.0], [-4.06, 9.61, 22.03], [-6.22, 12.05, 22.16], [1.39, 3.68, 22.71], [-1.42, 3.63, 22.75], [-0.39, 6.59, 23.11], [-0.02, 4.6, 23.22], [0.02, 1.21, 23.25], [-2.71, 6.76, 23.36], [-7.88, 9.72, 23.71], [-4.49, 9.66, 23.75], [-6.18, 8.82, 24.31], [0.96, 3.73, 24.44], [-0.96, 3.7, 24.46], [0.02, 2.24, 24.79], [-6.18, 13.42, 25.15], [-7.16, 11.96, 25.48], [-5.24, 11.93, 25.5], [0.02, 6.83, 25.63], [1.71, 6.0, 26.19], [-1.68, 5.94, 26.24], [0.35, 1.39, 26.58], [-6.19, 14.46, 26.71], [-6.22, 11.06, 26.7], [-6.63, 9.08, 26.87], [1.66, 4.49, 27.17], [-1.7, 4.43, 27.24], [-0.02, 3.48, 27.73], [2.13, 6.04, 27.92], [-2.15, 6.01, 27.95], [-6.23, 12.05, 28.21], [-6.25, 8.22, 28.7], [0.97, 6.76, 29.01], [-1.01, 6.72, 29.01], [-0.07, 1.76, 29.57], [-4.82, 8.32, 29.78], [-7.68, 8.25, 29.78], [-6.51, 11.22, 29.99], [-6.25, 9.23, 30.22], [-0.02, 5.82, 30.17], [0.49, 3.92, 30.14], [1.41, 6.73, 30.73], [-1.46, 6.71, 30.71], [-6.19, 13.21, 31.15], [-5.39, 8.29, 31.45], [-7.11, 8.25, 31.44], [-0.03, 6.67, 31.69], [0.0, 9.46, 7.93], [0.84, 8.09, 8.16], [-0.78, 8.06, 8.16], [-3.09, 10.61, 8.49], [-1.63, 2.04, 8.76], [-1.46, 9.53, 8.79], [-3.48, 4.94, 9.37], [-3.08, 2.97, 9.3], [-6.16, 7.03, 9.28], [-5.79, 5.08, 9.46], [1.49, 8.0, 9.74], [-1.39, 7.96, 9.77], [-3.05, 7.03, 10.22], [-2.1, 2.02, 10.49], [-0.95, 9.53, 10.52], [0.05, 8.05, 10.8], [-3.06, 11.72, 11.27], [-4.05, 10.24, 11.58], [-2.12, 10.2, 11.61], [-3.09, 5.14, 11.79], [-4.48, 11.81, 12.29], [-4.78, 4.22, 12.35], [-5.79, 7.19, 12.64], [-6.18, 5.19, 12.8], [-3.11, 9.33, 12.82], [-3.48, 7.33, 12.92], [-1.42, 2.77, 13.29], [-1.71, 10.25, 13.32], [-0.02, 9.41, 13.88], [-4.06, 11.86, 14.01], [-5.24, 4.29, 14.03], [-3.12, 10.37, 14.36], [-3.12, 6.47, 14.73], [-2.14, 5.02, 15.05], [-4.06, 4.98, 15.07], [-6.22, 7.42, 15.21], [-7.91, 6.59, 15.76], [-4.52, 6.53, 15.8], [-3.49, 9.49, 16.15], [-3.12, 7.5, 16.27], [-3.08, 4.12, 16.29], [0.39, 9.66, 16.41], [-4.78, 12.62, 16.76], [-4.49, 5.03, 16.8], [-3.08, 11.73, 17.36], [-5.24, 14.17, 17.49], [-4.06, 6.6, 17.51], [-3.08, 5.15, 17.84], [0.02, 8.79, 18.2], [-7.16, 7.33, 18.53], [-5.24, 7.3, 18.55], [-3.08, 9.74, 18.68], [-1.39, 8.9, 19.24], [1.42, 8.85, 19.27], [-2.71, 4.27, 19.63], [0.02, 9.81, 19.74], [-6.22, 6.43, 19.77], [-3.49, 11.98, 19.88], [-7.62, 7.4, 20.24], [-4.81, 7.35, 20.27], [-3.12, 6.51, 20.83], [-0.96, 8.95, 20.96], [0.96, 8.92, 20.99], [-6.22, 7.46, 21.31], [-3.12, 11.1, 21.68], [-2.14, 9.64, 22.0], [-0.96, 2.08, 22.03], [-3.12, 4.52, 22.16], [-1.71, 11.22, 22.71], [-4.52, 11.16, 22.75], [-6.59, 6.59, 23.11], [-3.12, 12.13, 23.22], [-3.08, 8.75, 23.25], [-5.81, 14.29, 23.36], [-1.68, 9.72, 23.71], [-1.39, 2.13, 23.75], [0.02, 8.82, 24.31], [-2.14, 11.27, 24.44], [-4.06, 11.23, 24.46], [-3.08, 9.78, 24.79], [-3.08, 5.88, 25.15], [-4.06, 4.43, 25.48], [-2.14, 4.39, 25.5], [-6.18, 6.83, 25.63], [-4.49, 6.0, 26.19], [-4.79, 13.48, 26.23], [-2.71, 8.89, 26.58], [-3.09, 6.91, 26.71], [-3.12, 3.53, 26.73], [-0.4, 9.08, 26.9], [-4.52, 4.49, 27.2], [-4.81, 11.97, 27.21], [-3.12, 11.06, 27.68], [-4.07, 6.05, 27.93], [-5.25, 13.54, 27.93], [-3.12, 4.54, 28.28], [-0.05, 8.22, 28.74], [-5.23, 6.75, 29.01], [-7.19, 6.72, 29.01], [-3.15, 9.29, 29.37], [1.36, 8.29, 29.81], [-1.49, 8.25, 29.83], [-3.46, 3.65, 30.1], [-0.07, 9.2, 30.3], [-6.21, 5.82, 30.21], [-2.68, 11.37, 30.34], [-4.79, 6.8, 30.74], [-7.67, 6.72, 30.72], [-3.12, 5.92, 31.34], [0.79, 8.19, 31.48], [-0.93, 8.16, 31.51], [-6.24, 6.75, 31.71], [-6.01, 6.55, 52.53], [-4.01, 9.28, 52.51], [-2.24, 10.78, 51.88], [-5.86, 12.05, 51.88], [-3.64, 12.51, 51.32], [-5.64, 9.78, 51.33], [-2.64, 10.0, 48.86], [-4.64, 7.26, 48.85], [-6.41, 5.76, 48.27], [-4.86, 9.52, 48.26], [-7.08, 9.05, 47.66], [-5.08, 11.78, 47.67], [-6.05, 6.54, 45.21], [-4.05, 9.27, 45.19], [-2.28, 10.78, 44.6], [-5.89, 12.04, 44.6], [-3.67, 12.51, 43.99], [-5.68, 9.77, 44.01], [-2.64, 10.0, 41.54], [-4.64, 7.26, 41.53], [-6.41, 5.76, 40.94], [-4.86, 9.52, 40.94], [-7.08, 9.05, 40.33], [-5.08, 11.78, 40.35], [-6.05, 6.54, 37.88], [-4.05, 9.27, 37.86], [-2.28, 10.79, 37.27], [-5.9, 12.04, 37.25], [-3.66, 12.53, 36.62], [-5.68, 9.76, 36.69], [-2.97, 10.0, 33.9], [-4.87, 7.32, 34.26], [-6.56, 5.82, 33.61], [-5.18, 9.44, 33.28], [-7.61, 9.21, 32.98], [-5.4, 12.01, 32.95], [-0.84, 9.06, 52.53], [-1.94, 4.26, 52.51], [-0.18, 5.75, 51.88], [-3.8, 7.03, 51.88], [-1.57, 7.49, 51.32], [-3.58, 4.76, 51.33], [-0.57, 4.97, 48.86], [-2.57, 2.24, 48.85], [-1.24, 8.27, 48.27], [-2.79, 4.5, 48.26], [-1.92, 11.56, 47.66], [-3.01, 6.76, 47.67], [-0.88, 9.05, 45.21], [-1.98, 4.25, 45.19], [-0.21, 5.75, 44.6], [-3.83, 7.01, 44.6], [-1.6, 7.49, 43.99], [-3.61, 4.75, 44.01], [-0.57, 4.97, 41.54], [-2.57, 2.24, 41.53], [-1.24, 8.27, 40.94], [-2.79, 4.5, 40.94], [-1.92, 11.56, 40.33], [-3.01, 6.76, 40.35], [-0.88, 9.05, 37.88], [-1.98, 4.25, 37.86], [-0.23, 5.76, 37.28], [-3.83, 7.01, 37.27], [-1.62, 7.5, 36.63], [-3.61, 4.74, 36.66], [-0.67, 4.41, 33.97], [0.21, 9.67, 34.19], [-1.51, 8.18, 33.7], [-2.87, 3.92, 32.47], [-2.21, 11.52, 32.77], [-3.12, 6.49, 33.61], [1.23, 4.04, 52.53], [-6.08, 14.31, 52.51], [-7.41, 8.27, 51.88], [-1.73, 2.01, 51.88], [0.49, 2.47, 51.32], [1.59, 7.27, 51.33], [-7.81, 7.48, 48.86], [-6.71, 12.28, 48.85], [0.82, 3.24, 48.27], [2.37, 7.01, 48.26], [0.15, 6.54, 47.66], [-0.95, 1.74, 47.67], [1.18, 4.03, 45.21], [-6.11, 14.3, 45.19], [-7.45, 8.26, 44.6], [-1.76, 1.99, 44.6], [0.46, 2.46, 43.99], [1.56, 7.26, 44.01], [-7.8, 7.49, 41.54], [-6.7, 12.28, 41.53], [0.82, 3.24, 40.94], [2.37, 7.01, 40.94], [0.15, 6.54, 40.33], [-0.95, 1.74, 40.35], [1.18, 4.03, 37.88], [-6.11, 14.3, 37.86], [-7.44, 8.27, 37.29], [-1.75, 2.0, 37.3], [0.46, 2.47, 36.66], [1.54, 7.28, 36.72], [-8.02, 7.62, 34.34], [-6.58, 12.16, 34.61], [-0.21, 2.94, 32.09], [2.21, 6.84, 34.09], [0.0, 6.26, 33.55], [-1.43, 1.24, 33.04]], "largest_force_eV_per_A": 0.062}, "notes_on_the_results": {"warnings": ["Alone, the slab of SiB₃ has states deep in its gap, as a face that isn't fully reconstructed does. Its bare levels, the dipole and the work may therefore be far from a real surface's, and so may the line-up where the crystals hardly bond.", "Alone, the slab of PdS₂ has states deep in its gap, as a face that isn't fully reconstructed does. Its bare levels, the dipole and the work may therefore be far from a real surface's, and so may the line-up where the crystals hardly bond.", "The joined cell has next to no gap in r²SCAN, so the offsets depend on how the states there are filled.", "The joined cell has rearranged, moving an atom of Pd in PdS₂ by 1.9 Å, and another search could end elsewhere."]}, "run_times": ["structure search with the learned potential PET-MAD and D3 (332 atoms): 1,593 s on 16 vCPUs (AMD EPYC).", "r²SCAN+rVV10 potentials and edges of a bulk crystal in our DFT code, 2 runs (12 to 32 atoms): 5 to 14 s each on 16 vCPUs (AMD EPYC).", "HSE06 band edges of a bulk crystal in our DFT code, 2 runs (12 to 32 atoms): 8 to 16 s each on 16 vCPUs (AMD EPYC, Intel Xeon).", "r²SCAN+rVV10 relaxation of a slab in our DFT code, 3 runs (108 to 332 atoms): 151 to 930 s each on 16 vCPUs (AMD EPYC, Intel Xeon).", "r²SCAN+rVV10 single point of a slab in our DFT code, 3 runs (108 to 332 atoms): 75 to 552 s each on 16 vCPUs (AMD EPYC, Intel Xeon)."]}